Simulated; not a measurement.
{"series": "Thermal ALD from Ti(N(CH3)2)2Cl2 and SiH3N(CH3)2", "what_changes": "the film or its face", "about": "These values are gathered from the members' own records, and the series may have further members that aren't given here. A pair of members is compared in the methods that have both. The methods disagree on it if two put it in opposite orders, each by more than any stated margin, and it's otherwise too close to tell if one is within that margin. Signs are counted likewise. A percentage is null where the mean size is within the margin. Agreement between methods doesn't show that they're right.", "quantities": [{"quantity": "the lowest temperature at which the precursor by itself goes on depositing its metal, or a carbide, nitride, oxide or phosphide of it, in K", "methods_and_checks": ["Our own mean-field simulations of thermal ALD on one face of the film, every 25 °C from 50 to 650 °C, with rate constants from plane-wave DFT: rev-vdW-DF2's structures and vibrations, and each functional's single points. Doses are 10 Pa of the precursor for 2 s and 100 Pa of each co-reactant for 10 s. optB88-vdW is close kin to rev-vdW-DF2, and RPBE has no dispersion, which can give a molecule a false barrier to landing. The model has only the film's own surface and buries free carbon only where a quantity says so, so it can miss the decomposition that ends a real window. It assumes that by-products never return, so that an uphill cycle can run, that a dose of Si or B limits itself, and that just one layer of a compound film can react in a cycle, and mixes freely. It also assumes that H and a co-reactant's own species don't crowd the precursor's, though in DFT's layers they do. Many windows rest on that, so a note gives rev-vdW-DF2's value with shared crowding where it differs. Each cycle has its own list of steps, whose choice can change a carbon-bearing precursor's growth hundreds of times, and decide whether there is any. A full layer can jam, since a step's products need their whole size in it, which can give a false lack of growth. Growth can be very sensitive to those sizes: making one residue 7% smaller cut one cycle's a hundredfold, and giving fragments that differ only in H their own sizes, in place of one, moved some onsets by over 200 K, in several functionals alike. Growth counts as the film's where it's near its composition, the precursor doesn't go on depositing with its residues, and no one foreign solid stays favoured, with over one atom a nm² of its foreign elements on the face, through all the doses (in unlimited growth, the precursor's) of the last cycle, or of most of the last ones where they swing. One usually is after some dose, so a real film may be impure. Growth doesn't count as self-limited where a longer dose of the precursor, or of a co-reactant with Al or Zn, was found to raise the deposit steeply, to several layers. All four functionals put every checked deposition from a halide, a carbonyl or RuO4 too far uphill, by about half of its enthalpy's mean size, so a lack of growth, or etching, may be false even where they agree. This model missed our pass mark against published processes (70% of each outcome right, and temperatures within 50 K, better than guessing their median and 75% in order). So did an earlier version, whose cases guided its changes. It ran at its own doses, on flat faces, and is fitted to no case, but wasn't built blind to any. Growth counted, self-limited or not, at any temperature that the paper tried, unless one foreign solid stayed favoured. The figures are rev-vdW-DF2's. Its new cases are too few for a pass. Of 6 processes that grew the metal, it grew it in 3, but all of those are just old cases with one more dose. In 6 that grew an oxide or a nitride, it grew no metal, but nothing else either. For 7 precursors, its temperatures of decomposition were a mean 219 K from the published ones (42% of the absolute temperature; +162 K with its sign), or 120 K (23%; +40 K) if their carbon can become graphite, against 85 K for guessing their median. Many of the published ones are only upper bounds, and one is disputed. On the old cases, which are no test of the changes, it grew the metal in 19 of the 24 that did (RPBE in 4, and rev-vdW-DF2 in 2 if every adsorbate crowds every other), and wrongly in 3 of the 11 that didn't. It was off by 78 K (16%; +58 K) in 18 lowest reported temperatures of growth, against 47 K for guessing, and by 267 K (50%; +255 K) in 8 of decomposition, or 126 K (24%; +37 K) with graphite, against 86 K. Temperatures outside 50 to 650 °C count as those ends, and without graphite 9 of the 15 precursors didn't decompose below 650 °C. Most of the processes that grew the metal burn the ligands of Ru, Rh or Ir, and none confirms the model's growth from a chloride, or of a silicide or an aluminide. The model also missed our pass mark on published processes for Co, Cu, Ni, Pt, W and four nitrides, with no silicide or aluminide among them. They were listed beforehand, but the model was then changed after runs on closely related cycles, and a few weren't calculated. In rev-vdW-DF2 it grew the metal in 13 of 15 that did (7 if every adsorbate crowds every other, and 4 in RPBE), though two of those were only a Cu precursor's own decomposition. The count stayed at 13 until more of nitrogen's steps were added, which made it 14, but that came after these results had been seen, so the gain is no test. It grew the metal in just 2 of 12 more that had been set aside as poorer tests. It grew a conducting nitride in 2 of 10 that did, and only from 450 °C. Of 28 that gave an oxide, another nitride or nothing, it wrongly grew the conductor in 11 (4 with that crowding), and nothing in 14. With O₂ or O₃ as the only co-reactant, all 12 processes of Co, Cu, Ni and W really gave oxides, but it gave the metal in 7. It was off by a mean 122 K (23% of the absolute temperature; +89 K with its sign) in 11 lowest reported temperatures of growth, most of all on the nitrides, against 79 K for guessing their median. In 11 temperatures of decomposition, many only bounds and none on Cu or Ni, it was off by 264 K (51%; +264 K), or 135 K (26%; +84 K) with graphite, against 66 K. Those figures count as 650 °C the 2 that didn't grow below that, and the 7 that didn't decompose (1 with graphite)."], "members": [{"member": "C49-TiSi₂(021)", "note": "No temperature can be given in RPBE. With shared crowding, 798 K. Any metal from the precursor by itself grows at this compound face's rates, though it would soon cover the face, so such growth may be false. The precursor's carbon has no sink in the model's main runs, so any that stays shuts the face, and limits the growth by assumption. A lack of deposition by the precursor alone, or a window's upper end, is therefore no sign that it's stable. In the other limit, if its carbon can also become graphite with no barrier, which may be too easy, the precursor alone first goes on depositing at 175 °C in rev-vdW-DF2. Only bare C atoms and chains become graphite, so any other fragments can jam the face, and delay that by over 100 K.", "rev-vdW-DF2": 548.0, "r²SCAN+rVV10": 598.0, "optB88-vdW": 548.0}, {"member": "C54-TiSi₂(111)", "note": "No temperature can be given in RPBE. Any metal from the precursor by itself grows at this compound face's rates, though it would soon cover the face, so such growth may be false. The precursor's carbon has no sink in the model's main runs, so any that stays shuts the face, and limits the growth by assumption. A lack of deposition by the precursor alone, or a window's upper end, is therefore no sign that it's stable. In the other limit, if its carbon can also become graphite with no barrier, which may be too easy, the precursor alone first goes on depositing at 225 °C in rev-vdW-DF2. Only bare C atoms and chains become graphite, so any other fragments can jam the face, and delay that by over 100 K. Near or below the simulated amounts of C*, DFT's layers rebuild the face or react, so their saturation is unsure, and a real face may go on reacting.", "rev-vdW-DF2": 523.0, "r²SCAN+rVV10": 573.0, "optB88-vdW": 548.0}, {"member": "C54-TiSi₂(131)", "note": "No temperature can be given in RPBE. With shared crowding, 823 K. Any metal from the precursor by itself grows at this compound face's rates, though it would soon cover the face, so such growth may be false. The precursor's carbon has no sink in the model's main runs, so any that stays shuts the face, and limits the growth by assumption. A lack of deposition by the precursor alone, or a window's upper end, is therefore no sign that it's stable. In the other limit, if its carbon can also become graphite with no barrier, which may be too easy, the precursor alone first goes on depositing at 500 °C in rev-vdW-DF2. Only bare C atoms and chains become graphite, so any other fragments can jam the face, and delay that by over 100 K.", "rev-vdW-DF2": 773.0, "r²SCAN+rVV10": 848.0, "optB88-vdW": 823.0}, {"member": "Ti₅Si₃(0001)", "note": "With shared crowding, 598 K. Any metal from the precursor by itself grows at this compound face's rates, though it would soon cover the face, so such growth may be false. The precursor's carbon has no sink in the model's main runs, so any that stays shuts the face, and limits the growth by assumption. A lack of deposition by the precursor alone, or a window's upper end, is therefore no sign that it's stable. In the other limit, if its carbon can also become graphite with no barrier, which may be too easy, the precursor alone first goes on depositing at 300 °C in rev-vdW-DF2. Only bare C atoms and chains become graphite, so any other fragments can jam the face, and delay that by over 100 K. Near or below the simulated amounts of C*, DFT's layers rebuild the face or react, so their saturation is unsure, and a real face may go on reacting.", "rev-vdW-DF2": 573.0, "r²SCAN+rVV10": 623.0, "optB88-vdW": 598.0, "RPBE": 673.0}], "agreement": {"margin": 25.0, "all methods but RPBE": {"on_each_member's_sign": {"agree": 4, "disagree": 0}, "on_each_pair's_order": {"agree": 4, "disagree": 0, "too_close_to_tell": 2}}, "all methods": {"on_each_member's_sign": {"agree": 4, "disagree": 0}, "on_each_pair's_order": {"agree": 4, "disagree": 0, "too_close_to_tell": 2}}, "r²SCAN+rVV10 against rev-vdW-DF2": {"on_each_member's_sign": {"agree": 4, "disagree": 0}, "on_each_pair's_order": {"agree": 4, "disagree": 0, "too_close_to_tell": 2}, "mean_difference": 56.2, "mean_absolute_difference_as_percent_of_the_mean_size": 9.3, "mean_absolute_difference_in_changes_between_members_as_percent_of_their_mean_size": 9.7}, "optB88-vdW against rev-vdW-DF2": {"on_each_member's_sign": {"agree": 4, "disagree": 0}, "on_each_pair's_order": {"agree": 4, "disagree": 0, "too_close_to_tell": 2}, "mean_difference": 25.0, "mean_absolute_difference_as_percent_of_the_mean_size": 4.1, "mean_absolute_difference_in_changes_between_members_as_percent_of_their_mean_size": 19.4}}}, {"quantity": "the lowest temperature at which one dose of the precursor by itself leaves a C atom a nm² in broken ligands, in K", "methods_and_checks": ["Our own mean-field simulations of thermal ALD on one face of the film, every 25 °C from 50 to 650 °C, with rate constants from plane-wave DFT: rev-vdW-DF2's structures and vibrations, and each functional's single points. Doses are 10 Pa of the precursor for 2 s and 100 Pa of each co-reactant for 10 s. optB88-vdW is close kin to rev-vdW-DF2, and RPBE has no dispersion, which can give a molecule a false barrier to landing. The model has only the film's own surface and buries free carbon only where a quantity says so, so it can miss the decomposition that ends a real window. It assumes that by-products never return, so that an uphill cycle can run, that a dose of Si or B limits itself, and that just one layer of a compound film can react in a cycle, and mixes freely. It also assumes that H and a co-reactant's own species don't crowd the precursor's, though in DFT's layers they do. Many windows rest on that, so a note gives rev-vdW-DF2's value with shared crowding where it differs. Each cycle has its own list of steps, whose choice can change a carbon-bearing precursor's growth hundreds of times, and decide whether there is any. A full layer can jam, since a step's products need their whole size in it, which can give a false lack of growth. Growth can be very sensitive to those sizes: making one residue 7% smaller cut one cycle's a hundredfold, and giving fragments that differ only in H their own sizes, in place of one, moved some onsets by over 200 K, in several functionals alike. Growth counts as the film's where it's near its composition, the precursor doesn't go on depositing with its residues, and no one foreign solid stays favoured, with over one atom a nm² of its foreign elements on the face, through all the doses (in unlimited growth, the precursor's) of the last cycle, or of most of the last ones where they swing. One usually is after some dose, so a real film may be impure. Growth doesn't count as self-limited where a longer dose of the precursor, or of a co-reactant with Al or Zn, was found to raise the deposit steeply, to several layers. All four functionals put every checked deposition from a halide, a carbonyl or RuO4 too far uphill, by about half of its enthalpy's mean size, so a lack of growth, or etching, may be false even where they agree. This model missed our pass mark against published processes (70% of each outcome right, and temperatures within 50 K, better than guessing their median and 75% in order). So did an earlier version, whose cases guided its changes. It ran at its own doses, on flat faces, and is fitted to no case, but wasn't built blind to any. Growth counted, self-limited or not, at any temperature that the paper tried, unless one foreign solid stayed favoured. The figures are rev-vdW-DF2's. Its new cases are too few for a pass. Of 6 processes that grew the metal, it grew it in 3, but all of those are just old cases with one more dose. In 6 that grew an oxide or a nitride, it grew no metal, but nothing else either. For 7 precursors, its temperatures of decomposition were a mean 219 K from the published ones (42% of the absolute temperature; +162 K with its sign), or 120 K (23%; +40 K) if their carbon can become graphite, against 85 K for guessing their median. Many of the published ones are only upper bounds, and one is disputed. On the old cases, which are no test of the changes, it grew the metal in 19 of the 24 that did (RPBE in 4, and rev-vdW-DF2 in 2 if every adsorbate crowds every other), and wrongly in 3 of the 11 that didn't. It was off by 78 K (16%; +58 K) in 18 lowest reported temperatures of growth, against 47 K for guessing, and by 267 K (50%; +255 K) in 8 of decomposition, or 126 K (24%; +37 K) with graphite, against 86 K. Temperatures outside 50 to 650 °C count as those ends, and without graphite 9 of the 15 precursors didn't decompose below 650 °C. Most of the processes that grew the metal burn the ligands of Ru, Rh or Ir, and none confirms the model's growth from a chloride, or of a silicide or an aluminide. The model also missed our pass mark on published processes for Co, Cu, Ni, Pt, W and four nitrides, with no silicide or aluminide among them. They were listed beforehand, but the model was then changed after runs on closely related cycles, and a few weren't calculated. In rev-vdW-DF2 it grew the metal in 13 of 15 that did (7 if every adsorbate crowds every other, and 4 in RPBE), though two of those were only a Cu precursor's own decomposition. The count stayed at 13 until more of nitrogen's steps were added, which made it 14, but that came after these results had been seen, so the gain is no test. It grew the metal in just 2 of 12 more that had been set aside as poorer tests. It grew a conducting nitride in 2 of 10 that did, and only from 450 °C. Of 28 that gave an oxide, another nitride or nothing, it wrongly grew the conductor in 11 (4 with that crowding), and nothing in 14. With O₂ or O₃ as the only co-reactant, all 12 processes of Co, Cu, Ni and W really gave oxides, but it gave the metal in 7. It was off by a mean 122 K (23% of the absolute temperature; +89 K with its sign) in 11 lowest reported temperatures of growth, most of all on the nitrides, against 79 K for guessing their median. In 11 temperatures of decomposition, many only bounds and none on Cu or Ni, it was off by 264 K (51%; +264 K), or 135 K (26%; +84 K) with graphite, against 66 K. Those figures count as 650 °C the 2 that didn't grow below that, and the 7 that didn't decompose (1 with graphite)."], "members": [{"member": "C49-TiSi₂(021)", "note": "None up to 923 K in RPBE. Perhaps lower in rev-vdW-DF2, r²SCAN+rVV10 and optB88-vdW. Any metal from the precursor by itself grows at this compound face's rates, though it would soon cover the face, so such growth may be false. The precursor's carbon has no sink in the model's main runs, so any that stays shuts the face, and limits the growth by assumption. A lack of deposition by the precursor alone, or a window's upper end, is therefore no sign that it's stable. In the other limit, if its carbon can also become graphite with no barrier, which may be too easy, the precursor alone first goes on depositing at 175 °C in rev-vdW-DF2. Only bare C atoms and chains become graphite, so any other fragments can jam the face, and delay that by over 100 K.", "rev-vdW-DF2": 323.0, "r²SCAN+rVV10": 323.0, "optB88-vdW": 323.0}, {"member": "C54-TiSi₂(111)", "note": "None up to 923 K in RPBE. With shared crowding, 398 K. Any metal from the precursor by itself grows at this compound face's rates, though it would soon cover the face, so such growth may be false. The precursor's carbon has no sink in the model's main runs, so any that stays shuts the face, and limits the growth by assumption. A lack of deposition by the precursor alone, or a window's upper end, is therefore no sign that it's stable. In the other limit, if its carbon can also become graphite with no barrier, which may be too easy, the precursor alone first goes on depositing at 225 °C in rev-vdW-DF2. Only bare C atoms and chains become graphite, so any other fragments can jam the face, and delay that by over 100 K. Near or below the simulated amounts of C*, DFT's layers rebuild the face or react, so their saturation is unsure, and a real face may go on reacting.", "rev-vdW-DF2": 373.0, "r²SCAN+rVV10": 423.0, "optB88-vdW": 423.0}, {"member": "C54-TiSi₂(131)", "note": "Perhaps lower in rev-vdW-DF2, r²SCAN+rVV10, optB88-vdW and RPBE. Any metal from the precursor by itself grows at this compound face's rates, though it would soon cover the face, so such growth may be false. The precursor's carbon has no sink in the model's main runs, so any that stays shuts the face, and limits the growth by assumption. A lack of deposition by the precursor alone, or a window's upper end, is therefore no sign that it's stable. In the other limit, if its carbon can also become graphite with no barrier, which may be too easy, the precursor alone first goes on depositing at 500 °C in rev-vdW-DF2. Only bare C atoms and chains become graphite, so any other fragments can jam the face, and delay that by over 100 K.", "rev-vdW-DF2": 323.0, "r²SCAN+rVV10": 323.0, "optB88-vdW": 323.0, "RPBE": 323.0}, {"member": "Ti₅Si₃(0001)", "note": "Perhaps lower in rev-vdW-DF2, r²SCAN+rVV10, optB88-vdW and RPBE. Any metal from the precursor by itself grows at this compound face's rates, though it would soon cover the face, so such growth may be false. The precursor's carbon has no sink in the model's main runs, so any that stays shuts the face, and limits the growth by assumption. A lack of deposition by the precursor alone, or a window's upper end, is therefore no sign that it's stable. In the other limit, if its carbon can also become graphite with no barrier, which may be too easy, the precursor alone first goes on depositing at 300 °C in rev-vdW-DF2. Only bare C atoms and chains become graphite, so any other fragments can jam the face, and delay that by over 100 K. Near or below the simulated amounts of C*, DFT's layers rebuild the face or react, so their saturation is unsure, and a real face may go on reacting.", "rev-vdW-DF2": 323.0, "r²SCAN+rVV10": 323.0, "optB88-vdW": 323.0, "RPBE": 323.0}], "agreement": {"margin": 25.0, "all methods but RPBE": {"on_each_member's_sign": {"agree": 4, "disagree": 0}, "on_each_pair's_order": {"agree": 3, "disagree": 0, "too_close_to_tell": 3}}, "all methods": {"on_each_member's_sign": {"agree": 4, "disagree": 0}, "on_each_pair's_order": {"agree": 3, "disagree": 0, "too_close_to_tell": 3}}, "r²SCAN+rVV10 against rev-vdW-DF2": {"on_each_member's_sign": {"agree": 4, "disagree": 0}, "on_each_pair's_order": {"agree": 3, "disagree": 0, "too_close_to_tell": 3}, "mean_difference": 12.5, "mean_absolute_difference_as_percent_of_the_mean_size": 3.7, "mean_absolute_difference_in_changes_between_members_as_percent_of_their_mean_size": null}, "optB88-vdW against rev-vdW-DF2": {"on_each_member's_sign": {"agree": 4, "disagree": 0}, "on_each_pair's_order": {"agree": 3, "disagree": 0, "too_close_to_tell": 3}, "mean_difference": 12.5, "mean_absolute_difference_as_percent_of_the_mean_size": 3.7, "mean_absolute_difference_in_changes_between_members_as_percent_of_their_mean_size": null}, "RPBE against rev-vdW-DF2": {"on_each_member's_sign": {"agree": 2, "disagree": 0}, "on_each_pair's_order": {"agree": 0, "disagree": 0, "too_close_to_tell": 1}, "mean_difference": 0.0, "mean_absolute_difference_as_percent_of_the_mean_size": 0.0, "mean_absolute_difference_in_changes_between_members_as_percent_of_their_mean_size": null}}}, {"quantity": "the lowest temperature at which the precursor by itself goes on depositing if its carbon can also become graphite with no barrier, in K", "methods_and_checks": ["Our own mean-field simulations of thermal ALD on one face of the film, every 25 °C from 50 to 650 °C, with rate constants from plane-wave DFT: rev-vdW-DF2's structures and vibrations, and each functional's single points. Doses are 10 Pa of the precursor for 2 s and 100 Pa of each co-reactant for 10 s. optB88-vdW is close kin to rev-vdW-DF2, and RPBE has no dispersion, which can give a molecule a false barrier to landing. The model has only the film's own surface and buries free carbon only where a quantity says so, so it can miss the decomposition that ends a real window. It assumes that by-products never return, so that an uphill cycle can run, that a dose of Si or B limits itself, and that just one layer of a compound film can react in a cycle, and mixes freely. It also assumes that H and a co-reactant's own species don't crowd the precursor's, though in DFT's layers they do. Many windows rest on that, so a note gives rev-vdW-DF2's value with shared crowding where it differs. Each cycle has its own list of steps, whose choice can change a carbon-bearing precursor's growth hundreds of times, and decide whether there is any. A full layer can jam, since a step's products need their whole size in it, which can give a false lack of growth. Growth can be very sensitive to those sizes: making one residue 7% smaller cut one cycle's a hundredfold, and giving fragments that differ only in H their own sizes, in place of one, moved some onsets by over 200 K, in several functionals alike. Growth counts as the film's where it's near its composition, the precursor doesn't go on depositing with its residues, and no one foreign solid stays favoured, with over one atom a nm² of its foreign elements on the face, through all the doses (in unlimited growth, the precursor's) of the last cycle, or of most of the last ones where they swing. One usually is after some dose, so a real film may be impure. Growth doesn't count as self-limited where a longer dose of the precursor, or of a co-reactant with Al or Zn, was found to raise the deposit steeply, to several layers. All four functionals put every checked deposition from a halide, a carbonyl or RuO4 too far uphill, by about half of its enthalpy's mean size, so a lack of growth, or etching, may be false even where they agree. This model missed our pass mark against published processes (70% of each outcome right, and temperatures within 50 K, better than guessing their median and 75% in order). So did an earlier version, whose cases guided its changes. It ran at its own doses, on flat faces, and is fitted to no case, but wasn't built blind to any. Growth counted, self-limited or not, at any temperature that the paper tried, unless one foreign solid stayed favoured. The figures are rev-vdW-DF2's. Its new cases are too few for a pass. Of 6 processes that grew the metal, it grew it in 3, but all of those are just old cases with one more dose. In 6 that grew an oxide or a nitride, it grew no metal, but nothing else either. For 7 precursors, its temperatures of decomposition were a mean 219 K from the published ones (42% of the absolute temperature; +162 K with its sign), or 120 K (23%; +40 K) if their carbon can become graphite, against 85 K for guessing their median. Many of the published ones are only upper bounds, and one is disputed. On the old cases, which are no test of the changes, it grew the metal in 19 of the 24 that did (RPBE in 4, and rev-vdW-DF2 in 2 if every adsorbate crowds every other), and wrongly in 3 of the 11 that didn't. It was off by 78 K (16%; +58 K) in 18 lowest reported temperatures of growth, against 47 K for guessing, and by 267 K (50%; +255 K) in 8 of decomposition, or 126 K (24%; +37 K) with graphite, against 86 K. Temperatures outside 50 to 650 °C count as those ends, and without graphite 9 of the 15 precursors didn't decompose below 650 °C. Most of the processes that grew the metal burn the ligands of Ru, Rh or Ir, and none confirms the model's growth from a chloride, or of a silicide or an aluminide. The model also missed our pass mark on published processes for Co, Cu, Ni, Pt, W and four nitrides, with no silicide or aluminide among them. They were listed beforehand, but the model was then changed after runs on closely related cycles, and a few weren't calculated. In rev-vdW-DF2 it grew the metal in 13 of 15 that did (7 if every adsorbate crowds every other, and 4 in RPBE), though two of those were only a Cu precursor's own decomposition. The count stayed at 13 until more of nitrogen's steps were added, which made it 14, but that came after these results had been seen, so the gain is no test. It grew the metal in just 2 of 12 more that had been set aside as poorer tests. It grew a conducting nitride in 2 of 10 that did, and only from 450 °C. Of 28 that gave an oxide, another nitride or nothing, it wrongly grew the conductor in 11 (4 with that crowding), and nothing in 14. With O₂ or O₃ as the only co-reactant, all 12 processes of Co, Cu, Ni and W really gave oxides, but it gave the metal in 7. It was off by a mean 122 K (23% of the absolute temperature; +89 K with its sign) in 11 lowest reported temperatures of growth, most of all on the nitrides, against 79 K for guessing their median. In 11 temperatures of decomposition, many only bounds and none on Cu or Ni, it was off by 264 K (51%; +264 K), or 135 K (26%; +84 K) with graphite, against 66 K. Those figures count as 650 °C the 2 that didn't grow below that, and the 7 that didn't decompose (1 with graphite)."], "members": [{"member": "C49-TiSi₂(021)", "note": "No temperature can be given in RPBE. With shared crowding, 798 K. Any metal from the precursor by itself grows at this compound face's rates, though it would soon cover the face, so such growth may be false. The precursor's carbon has no sink in the model's main runs, so any that stays shuts the face, and limits the growth by assumption. A lack of deposition by the precursor alone, or a window's upper end, is therefore no sign that it's stable. In the other limit, if its carbon can also become graphite with no barrier, which may be too easy, the precursor alone first goes on depositing at 175 °C in rev-vdW-DF2. Only bare C atoms and chains become graphite, so any other fragments can jam the face, and delay that by over 100 K.", "rev-vdW-DF2": 448.0, "r²SCAN+rVV10": 548.0, "optB88-vdW": 523.0}, {"member": "C54-TiSi₂(111)", "note": "No temperature can be given in RPBE. Any metal from the precursor by itself grows at this compound face's rates, though it would soon cover the face, so such growth may be false. The precursor's carbon has no sink in the model's main runs, so any that stays shuts the face, and limits the growth by assumption. A lack of deposition by the precursor alone, or a window's upper end, is therefore no sign that it's stable. In the other limit, if its carbon can also become graphite with no barrier, which may be too easy, the precursor alone first goes on depositing at 225 °C in rev-vdW-DF2. Only bare C atoms and chains become graphite, so any other fragments can jam the face, and delay that by over 100 K. Near or below the simulated amounts of C*, DFT's layers rebuild the face or react, so their saturation is unsure, and a real face may go on reacting.", "rev-vdW-DF2": 498.0, "r²SCAN+rVV10": 523.0, "optB88-vdW": 498.0}, {"member": "C54-TiSi₂(131)", "note": "No temperature can be given in RPBE. With shared crowding, 823 K. Any metal from the precursor by itself grows at this compound face's rates, though it would soon cover the face, so such growth may be false. The precursor's carbon has no sink in the model's main runs, so any that stays shuts the face, and limits the growth by assumption. A lack of deposition by the precursor alone, or a window's upper end, is therefore no sign that it's stable. In the other limit, if its carbon can also become graphite with no barrier, which may be too easy, the precursor alone first goes on depositing at 500 °C in rev-vdW-DF2. Only bare C atoms and chains become graphite, so any other fragments can jam the face, and delay that by over 100 K.", "rev-vdW-DF2": 773.0, "r²SCAN+rVV10": 773.0, "optB88-vdW": 823.0}, {"member": "Ti₅Si₃(0001)", "note": "With shared crowding, 598 K. Any metal from the precursor by itself grows at this compound face's rates, though it would soon cover the face, so such growth may be false. The precursor's carbon has no sink in the model's main runs, so any that stays shuts the face, and limits the growth by assumption. A lack of deposition by the precursor alone, or a window's upper end, is therefore no sign that it's stable. In the other limit, if its carbon can also become graphite with no barrier, which may be too easy, the precursor alone first goes on depositing at 300 °C in rev-vdW-DF2. Only bare C atoms and chains become graphite, so any other fragments can jam the face, and delay that by over 100 K. Near or below the simulated amounts of C*, DFT's layers rebuild the face or react, so their saturation is unsure, and a real face may go on reacting.", "rev-vdW-DF2": 573.0, "r²SCAN+rVV10": 623.0, "optB88-vdW": 598.0, "RPBE": 673.0}], "agreement": {"margin": 25.0, "all methods but RPBE": {"on_each_member's_sign": {"agree": 4, "disagree": 0}, "on_each_pair's_order": {"agree": 5, "disagree": 0, "too_close_to_tell": 1}}, "all methods": {"on_each_member's_sign": {"agree": 4, "disagree": 0}, "on_each_pair's_order": {"agree": 5, "disagree": 0, "too_close_to_tell": 1}}, "r²SCAN+rVV10 against rev-vdW-DF2": {"on_each_member's_sign": {"agree": 4, "disagree": 0}, "on_each_pair's_order": {"agree": 5, "disagree": 0, "too_close_to_tell": 1}, "mean_difference": 43.8, "mean_absolute_difference_as_percent_of_the_mean_size": 7.6, "mean_absolute_difference_in_changes_between_members_as_percent_of_their_mean_size": 31.0}, "optB88-vdW against rev-vdW-DF2": {"on_each_member's_sign": {"agree": 4, "disagree": 0}, "on_each_pair's_order": {"agree": 5, "disagree": 0, "too_close_to_tell": 1}, "mean_difference": 37.5, "mean_absolute_difference_as_percent_of_the_mean_size": 6.5, "mean_absolute_difference_in_changes_between_members_as_percent_of_their_mean_size": 23.8}}}, {"quantity": "the width of the film's window of self-limited growth up to 400 °C, in K (25 for each temperature in it)", "methods_and_checks": ["Our own mean-field simulations of thermal ALD on one face of the film, every 25 °C from 50 to 650 °C, with rate constants from plane-wave DFT: rev-vdW-DF2's structures and vibrations, and each functional's single points. Doses are 10 Pa of the precursor for 2 s and 100 Pa of each co-reactant for 10 s. optB88-vdW is close kin to rev-vdW-DF2, and RPBE has no dispersion, which can give a molecule a false barrier to landing. The model has only the film's own surface and buries free carbon only where a quantity says so, so it can miss the decomposition that ends a real window. It assumes that by-products never return, so that an uphill cycle can run, that a dose of Si or B limits itself, and that just one layer of a compound film can react in a cycle, and mixes freely. It also assumes that H and a co-reactant's own species don't crowd the precursor's, though in DFT's layers they do. Many windows rest on that, so a note gives rev-vdW-DF2's value with shared crowding where it differs. Each cycle has its own list of steps, whose choice can change a carbon-bearing precursor's growth hundreds of times, and decide whether there is any. A full layer can jam, since a step's products need their whole size in it, which can give a false lack of growth. Growth can be very sensitive to those sizes: making one residue 7% smaller cut one cycle's a hundredfold, and giving fragments that differ only in H their own sizes, in place of one, moved some onsets by over 200 K, in several functionals alike. Growth counts as the film's where it's near its composition, the precursor doesn't go on depositing with its residues, and no one foreign solid stays favoured, with over one atom a nm² of its foreign elements on the face, through all the doses (in unlimited growth, the precursor's) of the last cycle, or of most of the last ones where they swing. One usually is after some dose, so a real film may be impure. Growth doesn't count as self-limited where a longer dose of the precursor, or of a co-reactant with Al or Zn, was found to raise the deposit steeply, to several layers. All four functionals put every checked deposition from a halide, a carbonyl or RuO4 too far uphill, by about half of its enthalpy's mean size, so a lack of growth, or etching, may be false even where they agree. This model missed our pass mark against published processes (70% of each outcome right, and temperatures within 50 K, better than guessing their median and 75% in order). So did an earlier version, whose cases guided its changes. It ran at its own doses, on flat faces, and is fitted to no case, but wasn't built blind to any. Growth counted, self-limited or not, at any temperature that the paper tried, unless one foreign solid stayed favoured. The figures are rev-vdW-DF2's. Its new cases are too few for a pass. Of 6 processes that grew the metal, it grew it in 3, but all of those are just old cases with one more dose. In 6 that grew an oxide or a nitride, it grew no metal, but nothing else either. For 7 precursors, its temperatures of decomposition were a mean 219 K from the published ones (42% of the absolute temperature; +162 K with its sign), or 120 K (23%; +40 K) if their carbon can become graphite, against 85 K for guessing their median. Many of the published ones are only upper bounds, and one is disputed. On the old cases, which are no test of the changes, it grew the metal in 19 of the 24 that did (RPBE in 4, and rev-vdW-DF2 in 2 if every adsorbate crowds every other), and wrongly in 3 of the 11 that didn't. It was off by 78 K (16%; +58 K) in 18 lowest reported temperatures of growth, against 47 K for guessing, and by 267 K (50%; +255 K) in 8 of decomposition, or 126 K (24%; +37 K) with graphite, against 86 K. Temperatures outside 50 to 650 °C count as those ends, and without graphite 9 of the 15 precursors didn't decompose below 650 °C. Most of the processes that grew the metal burn the ligands of Ru, Rh or Ir, and none confirms the model's growth from a chloride, or of a silicide or an aluminide. The model also missed our pass mark on published processes for Co, Cu, Ni, Pt, W and four nitrides, with no silicide or aluminide among them. They were listed beforehand, but the model was then changed after runs on closely related cycles, and a few weren't calculated. In rev-vdW-DF2 it grew the metal in 13 of 15 that did (7 if every adsorbate crowds every other, and 4 in RPBE), though two of those were only a Cu precursor's own decomposition. The count stayed at 13 until more of nitrogen's steps were added, which made it 14, but that came after these results had been seen, so the gain is no test. It grew the metal in just 2 of 12 more that had been set aside as poorer tests. It grew a conducting nitride in 2 of 10 that did, and only from 450 °C. Of 28 that gave an oxide, another nitride or nothing, it wrongly grew the conductor in 11 (4 with that crowding), and nothing in 14. With O₂ or O₃ as the only co-reactant, all 12 processes of Co, Cu, Ni and W really gave oxides, but it gave the metal in 7. It was off by a mean 122 K (23% of the absolute temperature; +89 K with its sign) in 11 lowest reported temperatures of growth, most of all on the nitrides, against 79 K for guessing their median. In 11 temperatures of decomposition, many only bounds and none on Cu or Ni, it was off by 264 K (51%; +264 K), or 135 K (26%; +84 K) with graphite, against 66 K. Those figures count as 650 °C the 2 that didn't grow below that, and the 7 that didn't decompose (1 with graphite)."], "members": [{"member": "C49-TiSi₂(021)", "note": "Any metal from the precursor by itself grows at this compound face's rates, though it would soon cover the face, so such growth may be false. The precursor's carbon has no sink in the model's main runs, so any that stays shuts the face, and limits the growth by assumption. A lack of deposition by the precursor alone, or a window's upper end, is therefore no sign that it's stable. In the other limit, if its carbon can also become graphite with no barrier, which may be too easy, the precursor alone first goes on depositing at 175 °C in rev-vdW-DF2. Only bare C atoms and chains become graphite, so any other fragments can jam the face, and delay that by over 100 K.", "rev-vdW-DF2": 0.0, "r²SCAN+rVV10": 0.0, "optB88-vdW": 0.0, "RPBE": 0.0}, {"member": "C54-TiSi₂(111)", "note": "Any metal from the precursor by itself grows at this compound face's rates, though it would soon cover the face, so such growth may be false. The precursor's carbon has no sink in the model's main runs, so any that stays shuts the face, and limits the growth by assumption. A lack of deposition by the precursor alone, or a window's upper end, is therefore no sign that it's stable. In the other limit, if its carbon can also become graphite with no barrier, which may be too easy, the precursor alone first goes on depositing at 225 °C in rev-vdW-DF2. Only bare C atoms and chains become graphite, so any other fragments can jam the face, and delay that by over 100 K. Near or below the simulated amounts of C* and Si*, DFT's layers rebuild the face or react, so their saturation is unsure, and a real face may go on reacting.", "rev-vdW-DF2": 0.0, "r²SCAN+rVV10": 0.0, "optB88-vdW": 0.0, "RPBE": 0.0}, {"member": "C54-TiSi₂(131)", "note": "Any metal from the precursor by itself grows at this compound face's rates, though it would soon cover the face, so such growth may be false. The precursor's carbon has no sink in the model's main runs, so any that stays shuts the face, and limits the growth by assumption. A lack of deposition by the precursor alone, or a window's upper end, is therefore no sign that it's stable. In the other limit, if its carbon can also become graphite with no barrier, which may be too easy, the precursor alone first goes on depositing at 500 °C in rev-vdW-DF2. Only bare C atoms and chains become graphite, so any other fragments can jam the face, and delay that by over 100 K. Near or below the simulated amounts of Si*, DFT's layers rebuild the face or react, so their saturation is unsure, and a real face may go on reacting.", "rev-vdW-DF2": 0.0, "r²SCAN+rVV10": 0.0, "optB88-vdW": 0.0, "RPBE": 0.0}, {"member": "Ti₅Si₃(0001)", "note": "With shared crowding, 25 K. Any metal from the precursor by itself grows at this compound face's rates, though it would soon cover the face, so such growth may be false. The precursor's carbon has no sink in the model's main runs, so any that stays shuts the face, and limits the growth by assumption. A lack of deposition by the precursor alone, or a window's upper end, is therefore no sign that it's stable. In the other limit, if its carbon can also become graphite with no barrier, which may be too easy, the precursor alone first goes on depositing at 300 °C in rev-vdW-DF2. Only bare C atoms and chains become graphite, so any other fragments can jam the face, and delay that by over 100 K. Near or below the simulated amounts of C*, DFT's layers rebuild the face or react, so their saturation is unsure, and a real face may go on reacting.", "rev-vdW-DF2": 0.0, "r²SCAN+rVV10": 0.0, "optB88-vdW": 0.0, "RPBE": 0.0}], "agreement": {"margin": 25.0, "all methods but RPBE": {"on_each_member's_sign": {"agree": 0, "disagree": 0, "too_close_to_tell": 4}, "on_each_pair's_order": {"agree": 0, "disagree": 0, "too_close_to_tell": 6}}, "all methods": {"on_each_member's_sign": {"agree": 0, "disagree": 0, "too_close_to_tell": 4}, "on_each_pair's_order": {"agree": 0, "disagree": 0, "too_close_to_tell": 6}}, "r²SCAN+rVV10 against rev-vdW-DF2": {"on_each_member's_sign": {"agree": 0, "disagree": 0, "too_close_to_tell": 4}, "on_each_pair's_order": {"agree": 0, "disagree": 0, "too_close_to_tell": 6}, "mean_difference": 0.0, "mean_absolute_difference_as_percent_of_the_mean_size": null, "mean_absolute_difference_in_changes_between_members_as_percent_of_their_mean_size": null}, "optB88-vdW against rev-vdW-DF2": {"on_each_member's_sign": {"agree": 0, "disagree": 0, "too_close_to_tell": 4}, "on_each_pair's_order": {"agree": 0, "disagree": 0, "too_close_to_tell": 6}, "mean_difference": 0.0, "mean_absolute_difference_as_percent_of_the_mean_size": null, "mean_absolute_difference_in_changes_between_members_as_percent_of_their_mean_size": null}, "RPBE against rev-vdW-DF2": {"on_each_member's_sign": {"agree": 0, "disagree": 0, "too_close_to_tell": 4}, "on_each_pair's_order": {"agree": 0, "disagree": 0, "too_close_to_tell": 6}, "mean_difference": 0.0, "mean_absolute_difference_as_percent_of_the_mean_size": null, "mean_absolute_difference_in_changes_between_members_as_percent_of_their_mean_size": null}}}]}